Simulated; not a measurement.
{"formula": "Sr3Si2B6O16", "space_group": "P-1", "property": "pair of antisites", "of": {"defect": "B and Si on each other's sites", "charge": 0}, "method": {"name": "r²SCAN supercell, relaxed in a fixed cell", "program": "dft", "known_error": "It wasn't checked against measurement; in our tests larger cells changed it by up to 0.52 eV, and may change it by more where the two atoms aren't neighbours or leave their sites."}, "notes": ["Two nearby atoms of unlike elements, from among B, Si and Sr, were exchanged in a supercell of 108 atoms that repeats every 10.1 Å, and all atoms were relaxed in the fixed cell.", "Only the neutral defect was calculated, though in a crystal with a gap a charged one may cost less.", "An element's sites are numbered in the order in which the structure lists them.", "The remaining notes are on the crystal's structure and ground state.", "The gap in r²SCAN is typically 20 to 30% too narrow, by our tests."], "structure": {"cell": {"a": 4.943, "b": 7.312, "c": 8.329, "alpha": 76.55, "beta": 77.62, "gamma": 89.26}, "sites": [["Sr", "1a", 0, 0, 0], ["Sr", "2i", 0.0981, 0.5931, 0.7495], ["Si", "2i", 0.2894, 0.1855, 0.5538], ["B", "2i", 0.2775, 0.7434, 0.3068], ["B", "2i", 0.4667, 0.0867, 0.246], ["B", "2i", 0.4659, 0.3121, 0.9624], ["O", "2i", 0.0243, 0.3008, 0.6222], ["O", "2i", 0.1903, 0.3229, 0.9865], ["O", "2i", 0.2757, 0.1775, 0.363], ["O", "2i", 0.2866, 0.9794, 0.6822], ["O", "2i", 0.3332, 0.9352, 0.2039], ["O", "2i", 0.3628, 0.6109, 0.1963], ["O", "2i", 0.403, 0.7723, 0.909], ["O", "2i", 0.4226, 0.7069, 0.4483]], "relaxed_in": "r²SCAN", "starting_structure": "a guess, made by putting other elements into another crystal's structure, and relaxing or resizing it with learned potentials"}, "values": {"energy_to_exchange_two_nearby_atoms_eV": 0.83}, "ground_state": {"method": "r²SCAN", "program": "dft", "energy_above_hull_meV_per_atom": 0, "magnetic_order": "none"}, "notes_on_the_results": {"notes": ["The cheapest pair that stays exchanged is B1–Si (2.88 Å), whose exchange takes 0.83 eV.", "The mean distance to the atoms that were nearest to each site goes from 1.48 to 1.62 Å with Si on B1's site (4 O) and from 1.63 to 1.49 Å with B on Si's site (4 O).", "The crystal's gap in r²SCAN is 6.52 eV, and the swap leaves no level deep in it, and no free electrons or holes. Its filled levels lie up to about 0.3 eV above the valence band.", "A learned potential (PET-OMat) gave DFT its first guesses, and found no other low minimum by pushing the atoms around this pair, leaving aside any in which it goes back. Also relaxed: B1–Si (2.75 Å), 0.07 eV higher; B2–Si (2.78 Å), 0.24 eV higher; B2–Si (2.73 Å), 0.46 eV higher. B3–Sr2 (3.44 Å) doesn't count, since on relaxing one of the two atoms goes back to its own site. Further pairs were relaxed only with that potential, which puts B3–Si (4.00 Å), B2–Sr1 (3.55 Å), B2–Sr1 (3.13 Å) and 13 more higher, though it can misrank them."]}, "run_times": {"this_property": ["The learned potential PET-OMat, relaxations of a supercell with an antisite pair (108 atoms, 21 defect positions): 5.5 min on 16 vCPUs (AMD EPYC).", "r²SCAN relaxation in a fixed cell, 6 runs (108 atoms, 8 k-points): from 25 s (5 steps) to 2.7 min (30 steps) on 16 vCPUs (AMD EPYC), summing to 5.5 min.", "r²SCAN single point, 13 runs: from 12 s (27 atoms, 72 k-points) to 55 s (108 atoms, 18 k-points) on 16 vCPUs (AMD EPYC), summing to 9.6 min.", "r²SCAN single point (27 atoms, 32 k-points): 14 s on 4 vCPUs (AMD EPYC).", "Together these used 5.5 vCPU-hours.", "Its runs, timed or not, include those on the perfect crystal."]}}